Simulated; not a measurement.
{"series": "Thermal ALD from CoCp(CO)2 and Si2H6", "what_changes": "the film or its face", "about": "These values are gathered from the members' own records, and the series may have further members that aren't given here. A pair of members is compared in the methods that have both. The methods disagree on it if two put it in opposite orders, each by more than any stated margin, and it's otherwise too close to tell if one is within that margin. Signs are counted likewise. A percentage is null where the mean size is within the margin. Agreement between methods doesn't show that they're right.", "quantities": [{"quantity": "the lowest temperature at which the precursor by itself goes on depositing its metal, or a carbide, nitride, oxide or phosphide of it, in K", "methods_and_checks": ["Our own mean-field simulations of thermal ALD on one face of the film, every 25 °C from 50 to 650 °C, with rate constants from plane-wave DFT: rev-vdW-DF2's structures and vibrations, and each functional's single points. Doses are 10 Pa of the precursor for 2 s and 100 Pa of each co-reactant for 10 s. optB88-vdW is close kin to rev-vdW-DF2, and RPBE has no dispersion, which can give a molecule a false barrier to landing. The model has only the film's own surface and buries free carbon only where a quantity says so, so it can miss the decomposition that ends a real window. It assumes that by-products never return, so that an uphill cycle can run, that a dose of Si or B limits itself, and that just one layer of a compound film can react in a cycle, and mixes freely. It also assumes that H and a co-reactant's own species don't crowd the precursor's, though in DFT's layers they do. Many windows rest on that, so a note gives rev-vdW-DF2's value with shared crowding where it differs. Each cycle has its own list of steps, whose choice can change a carbon-bearing precursor's growth hundreds of times, and decide whether there is any. A full layer can jam, since a step's products need their whole size in it, which can give a false lack of growth. Growth can be very sensitive to those sizes: making one residue 7% smaller cut one cycle's a hundredfold, and giving fragments that differ only in H their own sizes, in place of one, moved some onsets by over 200 K, in several functionals alike. Growth counts as the film's where it's near its composition, the precursor doesn't go on depositing with its residues, and no one foreign solid stays favoured, with over one atom a nm² of its foreign elements on the face, through all the doses (in unlimited growth, the precursor's) of the last cycle, or of most of the last ones where they swing. One usually is after some dose, so a real film may be impure. Growth doesn't count as self-limited where a longer dose of the precursor, or of a co-reactant with Al or Zn, was found to raise the deposit steeply, to several layers. All four functionals put every checked deposition from a halide, a carbonyl or RuO4 too far uphill, by about half of its enthalpy's mean size, so a lack of growth, or etching, may be false even where they agree. This model missed our pass mark against published processes (70% of each outcome right, and temperatures within 50 K, better than guessing their median and 75% in order). So did an earlier version, whose cases guided its changes. It ran at its own doses, on flat faces, and is fitted to no case, but wasn't built blind to any. Growth counted, self-limited or not, at any temperature that the paper tried, unless one foreign solid stayed favoured. The figures are rev-vdW-DF2's. Its new cases are too few for a pass. Of 6 processes that grew the metal, it grew it in 3, but all of those are just old cases with one more dose. In 6 that grew an oxide or a nitride, it grew no metal, but nothing else either. For 7 precursors, its temperatures of decomposition were a mean 219 K from the published ones (42% of the absolute temperature; +162 K with its sign), or 120 K (23%; +40 K) if their carbon can become graphite, against 85 K for guessing their median. Many of the published ones are only upper bounds, and one is disputed. On the old cases, which are no test of the changes, it grew the metal in 19 of the 24 that did (RPBE in 4, and rev-vdW-DF2 in 2 if every adsorbate crowds every other), and wrongly in 3 of the 11 that didn't. It was off by 78 K (16%; +58 K) in 18 lowest reported temperatures of growth, against 47 K for guessing, and by 267 K (50%; +255 K) in 8 of decomposition, or 126 K (24%; +37 K) with graphite, against 86 K. Temperatures outside 50 to 650 °C count as those ends, and without graphite 9 of the 15 precursors didn't decompose below 650 °C. Most of the processes that grew the metal burn the ligands of Ru, Rh or Ir, and none confirms the model's growth from a chloride, or of a silicide or an aluminide. The model also missed our pass mark on published processes for Co, Cu, Ni, Pt, W and four nitrides, with no silicide or aluminide among them. They were listed beforehand, but the model was then changed after runs on closely related cycles, and a few weren't calculated. In rev-vdW-DF2 it grew the metal in 13 of 15 that did (7 if every adsorbate crowds every other, and 4 in RPBE), though two of those were only a Cu precursor's own decomposition. The count stayed at 13 until more of nitrogen's steps were added, which made it 14, but that came after these results had been seen, so the gain is no test. It grew the metal in just 2 of 12 more that had been set aside as poorer tests. It grew a conducting nitride in 2 of 10 that did, and only from 450 °C. Of 28 that gave an oxide, another nitride or nothing, it wrongly grew the conductor in 11 (4 with that crowding), and nothing in 14. With O₂ or O₃ as the only co-reactant, all 12 processes of Co, Cu, Ni and W really gave oxides, but it gave the metal in 7. It was off by a mean 122 K (23% of the absolute temperature; +89 K with its sign) in 11 lowest reported temperatures of growth, most of all on the nitrides, against 79 K for guessing their median. In 11 temperatures of decomposition, many only bounds and none on Cu or Ni, it was off by 264 K (51%; +264 K), or 135 K (26%; +84 K) with graphite, against 66 K. Those figures count as 650 °C the 2 that didn't grow below that, and the 7 that didn't decompose (1 with graphite)."], "members": [{"member": "CoSi(100)", "note": "No temperature can be given in r²SCAN+rVV10 and RPBE. With shared crowding, 748 K. Any metal from the precursor by itself grows at this compound face's rates, though it would soon cover the face, so such growth may be false. The precursor's carbon has no sink in the model's main runs, so any that stays shuts the face, and limits the growth by assumption. A lack of deposition by the precursor alone, or a window's upper end, is therefore no sign that it's stable. In the other limit, if its carbon can also become graphite with no barrier, which may be too easy, the precursor alone first goes on depositing at 425 °C in rev-vdW-DF2. Only bare C atoms and chains become graphite, so any other fragments can jam the face, and delay that by over 100 K.", "rev-vdW-DF2": 848.0, "optB88-vdW": 748.0}, {"member": "CoSi₂(110)", "note": "No temperature can be given in rev-vdW-DF2, r²SCAN+rVV10, optB88-vdW and RPBE. As the precursor lands, a ligand already lets go of much of its hold on the metal, so its binding includes that, and its first barriers aren't those of the whole molecule. Whether a search finds such a form is partly chance, and can make similar precursors' binding differ by over 2 eV. The precursor's carbon has no sink in the model's main runs, so any that stays shuts the face, and limits the growth by assumption. A lack of deposition by the precursor alone, or a window's upper end, is therefore no sign that it's stable. In the other limit, if its carbon can also become graphite with no barrier, which may be too easy, the precursor alone first goes on depositing at 450 °C in rev-vdW-DF2. Only bare C atoms and chains become graphite, so any other fragments can jam the face, and delay that by over 100 K."}, {"member": "CoSi₂(111)", "note": "No temperature can be given in RPBE. With shared crowding, 723 K. Any metal from the precursor by itself grows at this compound face's rates, though it would soon cover the face, so such growth may be false. The precursor's carbon has no sink in the model's main runs, so any that stays shuts the face, and limits the growth by assumption. A lack of deposition by the precursor alone, or a window's upper end, is therefore no sign that it's stable. In the other limit, if its carbon can also become graphite with no barrier, which may be too easy, the precursor alone first goes on depositing at 375 °C in rev-vdW-DF2. Only bare C atoms and chains become graphite, so any other fragments can jam the face, and delay that by over 100 K.", "rev-vdW-DF2": 823.0, "r²SCAN+rVV10": 798.0, "optB88-vdW": 848.0}], "agreement": {"margin": 25.0, "all methods": {"on_each_member's_sign": {"agree": 2, "disagree": 0}, "on_each_pair's_order": {"agree": 0, "disagree": 0, "too_close_to_tell": 1}}, "optB88-vdW against rev-vdW-DF2": {"on_each_member's_sign": {"agree": 2, "disagree": 0}, "on_each_pair's_order": {"agree": 0, "disagree": 0, "too_close_to_tell": 1}, "mean_difference": -37.5, "mean_absolute_difference_as_percent_of_the_mean_size": 7.5, "mean_absolute_difference_in_changes_between_members_as_percent_of_their_mean_size": null}}}, {"quantity": "the lowest temperature at which one dose of the precursor by itself leaves a C atom a nm² in broken ligands, in K", "methods_and_checks": ["Our own mean-field simulations of thermal ALD on one face of the film, every 25 °C from 50 to 650 °C, with rate constants from plane-wave DFT: rev-vdW-DF2's structures and vibrations, and each functional's single points. Doses are 10 Pa of the precursor for 2 s and 100 Pa of each co-reactant for 10 s. optB88-vdW is close kin to rev-vdW-DF2, and RPBE has no dispersion, which can give a molecule a false barrier to landing. The model has only the film's own surface and buries free carbon only where a quantity says so, so it can miss the decomposition that ends a real window. It assumes that by-products never return, so that an uphill cycle can run, that a dose of Si or B limits itself, and that just one layer of a compound film can react in a cycle, and mixes freely. It also assumes that H and a co-reactant's own species don't crowd the precursor's, though in DFT's layers they do. Many windows rest on that, so a note gives rev-vdW-DF2's value with shared crowding where it differs. Each cycle has its own list of steps, whose choice can change a carbon-bearing precursor's growth hundreds of times, and decide whether there is any. A full layer can jam, since a step's products need their whole size in it, which can give a false lack of growth. Growth can be very sensitive to those sizes: making one residue 7% smaller cut one cycle's a hundredfold, and giving fragments that differ only in H their own sizes, in place of one, moved some onsets by over 200 K, in several functionals alike. Growth counts as the film's where it's near its composition, the precursor doesn't go on depositing with its residues, and no one foreign solid stays favoured, with over one atom a nm² of its foreign elements on the face, through all the doses (in unlimited growth, the precursor's) of the last cycle, or of most of the last ones where they swing. One usually is after some dose, so a real film may be impure. Growth doesn't count as self-limited where a longer dose of the precursor, or of a co-reactant with Al or Zn, was found to raise the deposit steeply, to several layers. All four functionals put every checked deposition from a halide, a carbonyl or RuO4 too far uphill, by about half of its enthalpy's mean size, so a lack of growth, or etching, may be false even where they agree. This model missed our pass mark against published processes (70% of each outcome right, and temperatures within 50 K, better than guessing their median and 75% in order). So did an earlier version, whose cases guided its changes. It ran at its own doses, on flat faces, and is fitted to no case, but wasn't built blind to any. Growth counted, self-limited or not, at any temperature that the paper tried, unless one foreign solid stayed favoured. The figures are rev-vdW-DF2's. Its new cases are too few for a pass. Of 6 processes that grew the metal, it grew it in 3, but all of those are just old cases with one more dose. In 6 that grew an oxide or a nitride, it grew no metal, but nothing else either. For 7 precursors, its temperatures of decomposition were a mean 219 K from the published ones (42% of the absolute temperature; +162 K with its sign), or 120 K (23%; +40 K) if their carbon can become graphite, against 85 K for guessing their median. Many of the published ones are only upper bounds, and one is disputed. On the old cases, which are no test of the changes, it grew the metal in 19 of the 24 that did (RPBE in 4, and rev-vdW-DF2 in 2 if every adsorbate crowds every other), and wrongly in 3 of the 11 that didn't. It was off by 78 K (16%; +58 K) in 18 lowest reported temperatures of growth, against 47 K for guessing, and by 267 K (50%; +255 K) in 8 of decomposition, or 126 K (24%; +37 K) with graphite, against 86 K. Temperatures outside 50 to 650 °C count as those ends, and without graphite 9 of the 15 precursors didn't decompose below 650 °C. Most of the processes that grew the metal burn the ligands of Ru, Rh or Ir, and none confirms the model's growth from a chloride, or of a silicide or an aluminide. The model also missed our pass mark on published processes for Co, Cu, Ni, Pt, W and four nitrides, with no silicide or aluminide among them. They were listed beforehand, but the model was then changed after runs on closely related cycles, and a few weren't calculated. In rev-vdW-DF2 it grew the metal in 13 of 15 that did (7 if every adsorbate crowds every other, and 4 in RPBE), though two of those were only a Cu precursor's own decomposition. The count stayed at 13 until more of nitrogen's steps were added, which made it 14, but that came after these results had been seen, so the gain is no test. It grew the metal in just 2 of 12 more that had been set aside as poorer tests. It grew a conducting nitride in 2 of 10 that did, and only from 450 °C. Of 28 that gave an oxide, another nitride or nothing, it wrongly grew the conductor in 11 (4 with that crowding), and nothing in 14. With O₂ or O₃ as the only co-reactant, all 12 processes of Co, Cu, Ni and W really gave oxides, but it gave the metal in 7. It was off by a mean 122 K (23% of the absolute temperature; +89 K with its sign) in 11 lowest reported temperatures of growth, most of all on the nitrides, against 79 K for guessing their median. In 11 temperatures of decomposition, many only bounds and none on Cu or Ni, it was off by 264 K (51%; +264 K), or 135 K (26%; +84 K) with graphite, against 66 K. Those figures count as 650 °C the 2 that didn't grow below that, and the 7 that didn't decompose (1 with graphite)."], "members": [{"member": "CoSi(100)", "note": "Perhaps lower in rev-vdW-DF2, r²SCAN+rVV10, optB88-vdW and RPBE. Any metal from the precursor by itself grows at this compound face's rates, though it would soon cover the face, so such growth may be false. The precursor's carbon has no sink in the model's main runs, so any that stays shuts the face, and limits the growth by assumption. A lack of deposition by the precursor alone, or a window's upper end, is therefore no sign that it's stable. In the other limit, if its carbon can also become graphite with no barrier, which may be too easy, the precursor alone first goes on depositing at 425 °C in rev-vdW-DF2. Only bare C atoms and chains become graphite, so any other fragments can jam the face, and delay that by over 100 K.", "rev-vdW-DF2": 323.0, "r²SCAN+rVV10": 323.0, "optB88-vdW": 323.0, "RPBE": 323.0}, {"member": "CoSi₂(110)", "note": "Perhaps lower in rev-vdW-DF2, r²SCAN+rVV10, optB88-vdW and RPBE. As the precursor lands, a ligand already lets go of much of its hold on the metal, so its binding includes that, and its first barriers aren't those of the whole molecule. Whether a search finds such a form is partly chance, and can make similar precursors' binding differ by over 2 eV. The precursor's carbon has no sink in the model's main runs, so any that stays shuts the face, and limits the growth by assumption. A lack of deposition by the precursor alone, or a window's upper end, is therefore no sign that it's stable. In the other limit, if its carbon can also become graphite with no barrier, which may be too easy, the precursor alone first goes on depositing at 450 °C in rev-vdW-DF2. Only bare C atoms and chains become graphite, so any other fragments can jam the face, and delay that by over 100 K.", "rev-vdW-DF2": 323.0, "r²SCAN+rVV10": 323.0, "optB88-vdW": 323.0, "RPBE": 323.0}, {"member": "CoSi₂(111)", "note": "None up to 923 K in RPBE. Perhaps lower in rev-vdW-DF2, r²SCAN+rVV10 and optB88-vdW. Any metal from the precursor by itself grows at this compound face's rates, though it would soon cover the face, so such growth may be false. The precursor's carbon has no sink in the model's main runs, so any that stays shuts the face, and limits the growth by assumption. A lack of deposition by the precursor alone, or a window's upper end, is therefore no sign that it's stable. In the other limit, if its carbon can also become graphite with no barrier, which may be too easy, the precursor alone first goes on depositing at 375 °C in rev-vdW-DF2. Only bare C atoms and chains become graphite, so any other fragments can jam the face, and delay that by over 100 K.", "rev-vdW-DF2": 323.0, "r²SCAN+rVV10": 323.0, "optB88-vdW": 323.0}], "agreement": {"margin": 25.0, "all methods but RPBE": {"on_each_member's_sign": {"agree": 3, "disagree": 0}, "on_each_pair's_order": {"agree": 0, "disagree": 0, "too_close_to_tell": 3}}, "all methods": {"on_each_member's_sign": {"agree": 3, "disagree": 0}, "on_each_pair's_order": {"agree": 0, "disagree": 0, "too_close_to_tell": 3}}, "r²SCAN+rVV10 against rev-vdW-DF2": {"on_each_member's_sign": {"agree": 3, "disagree": 0}, "on_each_pair's_order": {"agree": 0, "disagree": 0, "too_close_to_tell": 3}, "mean_difference": 0.0, "mean_absolute_difference_as_percent_of_the_mean_size": 0.0, "mean_absolute_difference_in_changes_between_members_as_percent_of_their_mean_size": null}, "optB88-vdW against rev-vdW-DF2": {"on_each_member's_sign": {"agree": 3, "disagree": 0}, "on_each_pair's_order": {"agree": 0, "disagree": 0, "too_close_to_tell": 3}, "mean_difference": 0.0, "mean_absolute_difference_as_percent_of_the_mean_size": 0.0, "mean_absolute_difference_in_changes_between_members_as_percent_of_their_mean_size": null}, "RPBE against rev-vdW-DF2": {"on_each_member's_sign": {"agree": 2, "disagree": 0}, "on_each_pair's_order": {"agree": 0, "disagree": 0, "too_close_to_tell": 1}, "mean_difference": 0.0, "mean_absolute_difference_as_percent_of_the_mean_size": 0.0, "mean_absolute_difference_in_changes_between_members_as_percent_of_their_mean_size": null}}}, {"quantity": "the lowest temperature at which the precursor by itself goes on depositing if its carbon can also become graphite with no barrier, in K", "methods_and_checks": ["Our own mean-field simulations of thermal ALD on one face of the film, every 25 °C from 50 to 650 °C, with rate constants from plane-wave DFT: rev-vdW-DF2's structures and vibrations, and each functional's single points. Doses are 10 Pa of the precursor for 2 s and 100 Pa of each co-reactant for 10 s. optB88-vdW is close kin to rev-vdW-DF2, and RPBE has no dispersion, which can give a molecule a false barrier to landing. The model has only the film's own surface and buries free carbon only where a quantity says so, so it can miss the decomposition that ends a real window. It assumes that by-products never return, so that an uphill cycle can run, that a dose of Si or B limits itself, and that just one layer of a compound film can react in a cycle, and mixes freely. It also assumes that H and a co-reactant's own species don't crowd the precursor's, though in DFT's layers they do. Many windows rest on that, so a note gives rev-vdW-DF2's value with shared crowding where it differs. Each cycle has its own list of steps, whose choice can change a carbon-bearing precursor's growth hundreds of times, and decide whether there is any. A full layer can jam, since a step's products need their whole size in it, which can give a false lack of growth. Growth can be very sensitive to those sizes: making one residue 7% smaller cut one cycle's a hundredfold, and giving fragments that differ only in H their own sizes, in place of one, moved some onsets by over 200 K, in several functionals alike. Growth counts as the film's where it's near its composition, the precursor doesn't go on depositing with its residues, and no one foreign solid stays favoured, with over one atom a nm² of its foreign elements on the face, through all the doses (in unlimited growth, the precursor's) of the last cycle, or of most of the last ones where they swing. One usually is after some dose, so a real film may be impure. Growth doesn't count as self-limited where a longer dose of the precursor, or of a co-reactant with Al or Zn, was found to raise the deposit steeply, to several layers. All four functionals put every checked deposition from a halide, a carbonyl or RuO4 too far uphill, by about half of its enthalpy's mean size, so a lack of growth, or etching, may be false even where they agree. This model missed our pass mark against published processes (70% of each outcome right, and temperatures within 50 K, better than guessing their median and 75% in order). So did an earlier version, whose cases guided its changes. It ran at its own doses, on flat faces, and is fitted to no case, but wasn't built blind to any. Growth counted, self-limited or not, at any temperature that the paper tried, unless one foreign solid stayed favoured. The figures are rev-vdW-DF2's. Its new cases are too few for a pass. Of 6 processes that grew the metal, it grew it in 3, but all of those are just old cases with one more dose. In 6 that grew an oxide or a nitride, it grew no metal, but nothing else either. For 7 precursors, its temperatures of decomposition were a mean 219 K from the published ones (42% of the absolute temperature; +162 K with its sign), or 120 K (23%; +40 K) if their carbon can become graphite, against 85 K for guessing their median. Many of the published ones are only upper bounds, and one is disputed. On the old cases, which are no test of the changes, it grew the metal in 19 of the 24 that did (RPBE in 4, and rev-vdW-DF2 in 2 if every adsorbate crowds every other), and wrongly in 3 of the 11 that didn't. It was off by 78 K (16%; +58 K) in 18 lowest reported temperatures of growth, against 47 K for guessing, and by 267 K (50%; +255 K) in 8 of decomposition, or 126 K (24%; +37 K) with graphite, against 86 K. Temperatures outside 50 to 650 °C count as those ends, and without graphite 9 of the 15 precursors didn't decompose below 650 °C. Most of the processes that grew the metal burn the ligands of Ru, Rh or Ir, and none confirms the model's growth from a chloride, or of a silicide or an aluminide. The model also missed our pass mark on published processes for Co, Cu, Ni, Pt, W and four nitrides, with no silicide or aluminide among them. They were listed beforehand, but the model was then changed after runs on closely related cycles, and a few weren't calculated. In rev-vdW-DF2 it grew the metal in 13 of 15 that did (7 if every adsorbate crowds every other, and 4 in RPBE), though two of those were only a Cu precursor's own decomposition. The count stayed at 13 until more of nitrogen's steps were added, which made it 14, but that came after these results had been seen, so the gain is no test. It grew the metal in just 2 of 12 more that had been set aside as poorer tests. It grew a conducting nitride in 2 of 10 that did, and only from 450 °C. Of 28 that gave an oxide, another nitride or nothing, it wrongly grew the conductor in 11 (4 with that crowding), and nothing in 14. With O₂ or O₃ as the only co-reactant, all 12 processes of Co, Cu, Ni and W really gave oxides, but it gave the metal in 7. It was off by a mean 122 K (23% of the absolute temperature; +89 K with its sign) in 11 lowest reported temperatures of growth, most of all on the nitrides, against 79 K for guessing their median. In 11 temperatures of decomposition, many only bounds and none on Cu or Ni, it was off by 264 K (51%; +264 K), or 135 K (26%; +84 K) with graphite, against 66 K. Those figures count as 650 °C the 2 that didn't grow below that, and the 7 that didn't decompose (1 with graphite)."], "members": [{"member": "CoSi(100)", "note": "Any metal from the precursor by itself grows at this compound face's rates, though it would soon cover the face, so such growth may be false. The precursor's carbon has no sink in the model's main runs, so any that stays shuts the face, and limits the growth by assumption. A lack of deposition by the precursor alone, or a window's upper end, is therefore no sign that it's stable. In the other limit, if its carbon can also become graphite with no barrier, which may be too easy, the precursor alone first goes on depositing at 425 °C in rev-vdW-DF2. Only bare C atoms and chains become graphite, so any other fragments can jam the face, and delay that by over 100 K.", "rev-vdW-DF2": 698.0, "r²SCAN+rVV10": 723.0, "optB88-vdW": 673.0, "RPBE": 598.0}, {"member": "CoSi₂(110)", "note": "With shared crowding, 748 K. As the precursor lands, a ligand already lets go of much of its hold on the metal, so its binding includes that, and its first barriers aren't those of the whole molecule. Whether a search finds such a form is partly chance, and can make similar precursors' binding differ by over 2 eV. The precursor's carbon has no sink in the model's main runs, so any that stays shuts the face, and limits the growth by assumption. A lack of deposition by the precursor alone, or a window's upper end, is therefore no sign that it's stable. In the other limit, if its carbon can also become graphite with no barrier, which may be too easy, the precursor alone first goes on depositing at 450 °C in rev-vdW-DF2. Only bare C atoms and chains become graphite, so any other fragments can jam the face, and delay that by over 100 K.", "rev-vdW-DF2": 723.0, "r²SCAN+rVV10": 748.0, "optB88-vdW": 748.0, "RPBE": 898.0}, {"member": "CoSi₂(111)", "note": "No temperature can be given in RPBE. With shared crowding, 673 K. Any metal from the precursor by itself grows at this compound face's rates, though it would soon cover the face, so such growth may be false. The precursor's carbon has no sink in the model's main runs, so any that stays shuts the face, and limits the growth by assumption. A lack of deposition by the precursor alone, or a window's upper end, is therefore no sign that it's stable. In the other limit, if its carbon can also become graphite with no barrier, which may be too easy, the precursor alone first goes on depositing at 375 °C in rev-vdW-DF2. Only bare C atoms and chains become graphite, so any other fragments can jam the face, and delay that by over 100 K.", "rev-vdW-DF2": 648.0, "r²SCAN+rVV10": 623.0, "optB88-vdW": 623.0}], "agreement": {"margin": 25.0, "all methods but RPBE": {"on_each_member's_sign": {"agree": 3, "disagree": 0}, "on_each_pair's_order": {"agree": 2, "disagree": 0, "too_close_to_tell": 1}}, "all methods": {"on_each_member's_sign": {"agree": 3, "disagree": 0}, "on_each_pair's_order": {"agree": 2, "disagree": 0, "too_close_to_tell": 1}}, "r²SCAN+rVV10 against rev-vdW-DF2": {"on_each_member's_sign": {"agree": 3, "disagree": 0}, "on_each_pair's_order": {"agree": 2, "disagree": 0, "too_close_to_tell": 1}, "mean_difference": 8.33, "mean_absolute_difference_as_percent_of_the_mean_size": 3.6, "mean_absolute_difference_in_changes_between_members_as_percent_of_their_mean_size": 66.7}, "optB88-vdW against rev-vdW-DF2": {"on_each_member's_sign": {"agree": 3, "disagree": 0}, "on_each_pair's_order": {"agree": 2, "disagree": 0, "too_close_to_tell": 1}, "mean_difference": -8.33, "mean_absolute_difference_as_percent_of_the_mean_size": 3.6, "mean_absolute_difference_in_changes_between_members_as_percent_of_their_mean_size": 66.7}, "RPBE against rev-vdW-DF2": {"on_each_member's_sign": {"agree": 2, "disagree": 0}, "on_each_pair's_order": {"agree": 0, "disagree": 0, "too_close_to_tell": 1}, "mean_difference": 37.5, "mean_absolute_difference_as_percent_of_the_mean_size": 19.4, "mean_absolute_difference_in_changes_between_members_as_percent_of_their_mean_size": null}}}, {"quantity": "the width of the film's window of self-limited growth up to 400 °C, in K (25 for each temperature in it)", "methods_and_checks": ["Our own mean-field simulations of thermal ALD on one face of the film, every 25 °C from 50 to 650 °C, with rate constants from plane-wave DFT: rev-vdW-DF2's structures and vibrations, and each functional's single points. Doses are 10 Pa of the precursor for 2 s and 100 Pa of each co-reactant for 10 s. optB88-vdW is close kin to rev-vdW-DF2, and RPBE has no dispersion, which can give a molecule a false barrier to landing. The model has only the film's own surface and buries free carbon only where a quantity says so, so it can miss the decomposition that ends a real window. It assumes that by-products never return, so that an uphill cycle can run, that a dose of Si or B limits itself, and that just one layer of a compound film can react in a cycle, and mixes freely. It also assumes that H and a co-reactant's own species don't crowd the precursor's, though in DFT's layers they do. Many windows rest on that, so a note gives rev-vdW-DF2's value with shared crowding where it differs. Each cycle has its own list of steps, whose choice can change a carbon-bearing precursor's growth hundreds of times, and decide whether there is any. A full layer can jam, since a step's products need their whole size in it, which can give a false lack of growth. Growth can be very sensitive to those sizes: making one residue 7% smaller cut one cycle's a hundredfold, and giving fragments that differ only in H their own sizes, in place of one, moved some onsets by over 200 K, in several functionals alike. Growth counts as the film's where it's near its composition, the precursor doesn't go on depositing with its residues, and no one foreign solid stays favoured, with over one atom a nm² of its foreign elements on the face, through all the doses (in unlimited growth, the precursor's) of the last cycle, or of most of the last ones where they swing. One usually is after some dose, so a real film may be impure. Growth doesn't count as self-limited where a longer dose of the precursor, or of a co-reactant with Al or Zn, was found to raise the deposit steeply, to several layers. All four functionals put every checked deposition from a halide, a carbonyl or RuO4 too far uphill, by about half of its enthalpy's mean size, so a lack of growth, or etching, may be false even where they agree. This model missed our pass mark against published processes (70% of each outcome right, and temperatures within 50 K, better than guessing their median and 75% in order). So did an earlier version, whose cases guided its changes. It ran at its own doses, on flat faces, and is fitted to no case, but wasn't built blind to any. Growth counted, self-limited or not, at any temperature that the paper tried, unless one foreign solid stayed favoured. The figures are rev-vdW-DF2's. Its new cases are too few for a pass. Of 6 processes that grew the metal, it grew it in 3, but all of those are just old cases with one more dose. In 6 that grew an oxide or a nitride, it grew no metal, but nothing else either. For 7 precursors, its temperatures of decomposition were a mean 219 K from the published ones (42% of the absolute temperature; +162 K with its sign), or 120 K (23%; +40 K) if their carbon can become graphite, against 85 K for guessing their median. Many of the published ones are only upper bounds, and one is disputed. On the old cases, which are no test of the changes, it grew the metal in 19 of the 24 that did (RPBE in 4, and rev-vdW-DF2 in 2 if every adsorbate crowds every other), and wrongly in 3 of the 11 that didn't. It was off by 78 K (16%; +58 K) in 18 lowest reported temperatures of growth, against 47 K for guessing, and by 267 K (50%; +255 K) in 8 of decomposition, or 126 K (24%; +37 K) with graphite, against 86 K. Temperatures outside 50 to 650 °C count as those ends, and without graphite 9 of the 15 precursors didn't decompose below 650 °C. Most of the processes that grew the metal burn the ligands of Ru, Rh or Ir, and none confirms the model's growth from a chloride, or of a silicide or an aluminide. The model also missed our pass mark on published processes for Co, Cu, Ni, Pt, W and four nitrides, with no silicide or aluminide among them. They were listed beforehand, but the model was then changed after runs on closely related cycles, and a few weren't calculated. In rev-vdW-DF2 it grew the metal in 13 of 15 that did (7 if every adsorbate crowds every other, and 4 in RPBE), though two of those were only a Cu precursor's own decomposition. The count stayed at 13 until more of nitrogen's steps were added, which made it 14, but that came after these results had been seen, so the gain is no test. It grew the metal in just 2 of 12 more that had been set aside as poorer tests. It grew a conducting nitride in 2 of 10 that did, and only from 450 °C. Of 28 that gave an oxide, another nitride or nothing, it wrongly grew the conductor in 11 (4 with that crowding), and nothing in 14. With O₂ or O₃ as the only co-reactant, all 12 processes of Co, Cu, Ni and W really gave oxides, but it gave the metal in 7. It was off by a mean 122 K (23% of the absolute temperature; +89 K with its sign) in 11 lowest reported temperatures of growth, most of all on the nitrides, against 79 K for guessing their median. In 11 temperatures of decomposition, many only bounds and none on Cu or Ni, it was off by 264 K (51%; +264 K), or 135 K (26%; +84 K) with graphite, against 66 K. Those figures count as 650 °C the 2 that didn't grow below that, and the 7 that didn't decompose (1 with graphite)."], "members": [{"member": "CoSi(100)", "note": "Any metal from the precursor by itself grows at this compound face's rates, though it would soon cover the face, so such growth may be false. The precursor's carbon has no sink in the model's main runs, so any that stays shuts the face, and limits the growth by assumption. A lack of deposition by the precursor alone, or a window's upper end, is therefore no sign that it's stable. In the other limit, if its carbon can also become graphite with no barrier, which may be too easy, the precursor alone first goes on depositing at 425 °C in rev-vdW-DF2. Only bare C atoms and chains become graphite, so any other fragments can jam the face, and delay that by over 100 K.", "rev-vdW-DF2": 0.0, "r²SCAN+rVV10": 0.0, "optB88-vdW": 0.0, "RPBE": 0.0}, {"member": "CoSi₂(110)", "note": "As the precursor lands, a ligand already lets go of much of its hold on the metal, so its binding includes that, and its first barriers aren't those of the whole molecule. Whether a search finds such a form is partly chance, and can make similar precursors' binding differ by over 2 eV. The precursor's carbon has no sink in the model's main runs, so any that stays shuts the face, and limits the growth by assumption. A lack of deposition by the precursor alone, or a window's upper end, is therefore no sign that it's stable. In the other limit, if its carbon can also become graphite with no barrier, which may be too easy, the precursor alone first goes on depositing at 450 °C in rev-vdW-DF2. Only bare C atoms and chains become graphite, so any other fragments can jam the face, and delay that by over 100 K.", "rev-vdW-DF2": 0.0, "r²SCAN+rVV10": 0.0, "optB88-vdW": 0.0, "RPBE": 0.0}, {"member": "CoSi₂(111)", "note": "Any metal from the precursor by itself grows at this compound face's rates, though it would soon cover the face, so such growth may be false. The precursor's carbon has no sink in the model's main runs, so any that stays shuts the face, and limits the growth by assumption. A lack of deposition by the precursor alone, or a window's upper end, is therefore no sign that it's stable. In the other limit, if its carbon can also become graphite with no barrier, which may be too easy, the precursor alone first goes on depositing at 375 °C in rev-vdW-DF2. Only bare C atoms and chains become graphite, so any other fragments can jam the face, and delay that by over 100 K.", "rev-vdW-DF2": 0.0, "r²SCAN+rVV10": 0.0, "optB88-vdW": 0.0, "RPBE": 0.0}], "agreement": {"margin": 25.0, "all methods but RPBE": {"on_each_member's_sign": {"agree": 0, "disagree": 0, "too_close_to_tell": 3}, "on_each_pair's_order": {"agree": 0, "disagree": 0, "too_close_to_tell": 3}}, "all methods": {"on_each_member's_sign": {"agree": 0, "disagree": 0, "too_close_to_tell": 3}, "on_each_pair's_order": {"agree": 0, "disagree": 0, "too_close_to_tell": 3}}, "r²SCAN+rVV10 against rev-vdW-DF2": {"on_each_member's_sign": {"agree": 0, "disagree": 0, "too_close_to_tell": 3}, "on_each_pair's_order": {"agree": 0, "disagree": 0, "too_close_to_tell": 3}, "mean_difference": 0.0, "mean_absolute_difference_as_percent_of_the_mean_size": null, "mean_absolute_difference_in_changes_between_members_as_percent_of_their_mean_size": null}, "optB88-vdW against rev-vdW-DF2": {"on_each_member's_sign": {"agree": 0, "disagree": 0, "too_close_to_tell": 3}, "on_each_pair's_order": {"agree": 0, "disagree": 0, "too_close_to_tell": 3}, "mean_difference": 0.0, "mean_absolute_difference_as_percent_of_the_mean_size": null, "mean_absolute_difference_in_changes_between_members_as_percent_of_their_mean_size": null}, "RPBE against rev-vdW-DF2": {"on_each_member's_sign": {"agree": 0, "disagree": 0, "too_close_to_tell": 3}, "on_each_pair's_order": {"agree": 0, "disagree": 0, "too_close_to_tell": 3}, "mean_difference": 0.0, "mean_absolute_difference_as_percent_of_the_mean_size": null, "mean_absolute_difference_in_changes_between_members_as_percent_of_their_mean_size": null}}}]}